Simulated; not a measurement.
{"property": "local vibrational modes of a defect", "host": "wurtzite GaN", "formula": "GaN", "defect": "F on a site of N paired with Mn on a site of Ga", "symbol": "F_N–Mn_Ga", "charge": "+1", "space_group_of_the_host": "P6_3mc", "series": ["Local modes of F on a site of N paired with another defect, in wurtzite GaN", "Local modes of F_N–Mn_Ga in wurtzite GaN, by charge", "Local modes of F_N–Mn_Ga(+1) across hosts"], "method": "Every value is calculated by DFT, and not measured, in the plane-wave PAW program VASP 6.6.1, and is in the meta-GGA r²SCAN unless it's under another method's name. The cell has 72 sites, on the lattice of r²SCAN in our DFT code, with one mean-value k-point, a cutoff of 500 eV and the PAW files F_GW_new, Ga_d_GW, Mn_pv and N_GW_new. Its charge has a uniform background, and its forces no correction for that. Each run began with a rough one in PBEsol, from neutral atoms, whose mismatch in charge can set off a BRMIX warning there. The form and spin that it starts from were the lowest at this charge in HSE06, in a search of many sites, shapes and spins in our DFT code, on an earlier build, in which this charge is stable for some Fermi levels. That leaves out states whose carrier spreads into the host's bands. Such a search misses a lower form in about 4% of cases. r²SCAN relaxed that start, and moved the light atom (F#1) by ±0.02 Å along three axes. The other force constants began as the perfect supercell's in r²SCAN, with guessed springs for new bonds. Those that a local mode needs were then calculated, by further moves along it, until at least 95% of it lay along calculated moves. That analysis is by our own code. To compare methods, the screened hybrid HSE06 and the GGAs PBEsol and RPBE were each set to relax the defect in that cell, and to move one light atom there along its stiffest axis. All keep that one lattice. Each method's own would change its values. There is no dispersion term, spin–orbit coupling, temperature or zero-point expansion of the lattice.", "lab_check": "For modes of heavier atoms, r²SCAN passed a check against 45 measured lines in semiconductors, with none in an oxide. It found no mode for one. Its harmonic values of the rest were 2.0% off on average and 9% at worst, and its changes between defects in one host were 8% off, with the right sign in 269 of the 270 that were over 3%. HSE06 was about 2% off, and PBEsol and RPBE 3 to 4% too low. Over both H and heavier atoms, 45 isotope shifts were 4.6% off. Most of the measured lines were read in abstracts, reviews and tables, and no mode in a gap of the host's bands was among them.", "known_error": "In 95 defects in oxides, nitrides and other crystals with wide gaps, a cell of about twice this size changed local modes by 0.5% on average and 2.6% at most, but for one that relaxed otherwise. A 2×2×2 k-mesh changed those of about 120 defects by 0.2% on average and 3% at most. Harder PAW files at 950 eV changed 115 defects' modes by 0.5% on average and 7% at most. Moving every atom changed three defects' by at most 0.2%. A mode near a band's edge can count as local in one cell and not in another, and one can be missed if it's weakly localised, above all in a gap, or if it lies mostly on a displaced neighbour. Under 1,000 cm⁻¹ HSE06's values, which come from its forces, are now and then rough. ", "definitions": "A local mode here lies outside the perfect crystal's phonon bands (over 1% above their top, or in a gap and 2.5% clear of them), and has at least 30% of its kinetic energy on the light atoms and their neighbours. The defect's other atoms may have modes of their own, which are given apart, and only where they were calculated and lie over 2% above the bands. The point group is that of the atoms within about 3 Å of the defect, to 0.05 Å. Modes that it makes degenerate are given as one, at their mean, since the cell's shape and its k-points can split them, and can lower the point group too. Wavenumbers are harmonic unless they're called anharmonic, and are for each element's commonest isotope. Whether a mode shows in infrared absorption or Raman scattering isn't calculated. A light atom's force constants and own wavenumbers are with every other atom held, along its three principal axes, and aren't lines of a spectrum. Its quartiles are those of the wavenumbers among which its kinetic energy along that axis is shared once all atoms move. Inside the host's bands these are rough, since they rest mostly on the perfect crystal's force constants, and are no sharp lines. A small v is a vacancy.", "structure_in_r²SCAN": {"shape": "One F lies on a 4-fold site of N, with 3 Ga at 2.13 to 2.19 Å and 1 Mn at 2.27 Å. One Mn lies on a 4-fold site of Ga, with 3 N at 2.01 to 2.02 Å and 1 F at 2.27 Å. Those two atoms are 2.27 Å apart.", "point_group": "Cs", "atoms_Å": {"F#1": "0.000 0.000 0.000", "Ga#2": "-1.790 0.850 0.778", "Ga#3": "1.794 0.844 0.778", "Ga#4": "0.006 -0.192 -2.180", "Mn#5": "0.005 -2.149 0.736"}, "largest_force_left_eV/Å": 0.01}, "electrons_in_r²SCAN": {"net_spin_μB": 5, "moments_in_the_atoms'_spheres_μB": {"Mn#5": 4.32}, "least_gap_within_one_spin_at_the_k_point_eV": 2.15, "energies_of_other_net_spins_above_it_unrelaxed_eV": {"3 μB": 1.68, "7 μB": 3.4}}, "top_of_the_host's_phonon_bands_in_r²SCAN": "742 cm⁻¹, from the force constants of a perfect cell of 156 sites. Those lack the long-range field of the longest longitudinal optical waves, which may lie higher, or in a gap. Without that field a gap among the optical bands can also close, and a mode in it then isn't listed.", "local_modes": "In r²SCAN none was found about F#1, whose motion is shared among the host's own modes, or only weakly localised.", "light_atoms_in_r²SCAN": [{"atom": "F#1", "neighbours_Å": {"Ga#2": 2.129, "Ga#3": 2.13, "Ga#4": 2.189, "Mn#5": 2.272}, "principal_axes": [{"axis": "0.08 -0.97 0.23", "force_constant_eV/Å²": 4.78, "own_wavenumber_cm⁻¹": 261, "quartiles_cm⁻¹": [250, 260, 280]}, {"axis": "0.99 0.05 -0.13", "force_constant_eV/Å²": 4.53, "own_wavenumber_cm⁻¹": 255, "quartiles_cm⁻¹": [240, 250, 260]}, {"axis": "0.11 0.23 0.97", "force_constant_eV/Å²": 3.94, "own_wavenumber_cm⁻¹": 237, "quartiles_cm⁻¹": [220, 220, 240]}]}], "own_wavenumber_of_F#1_along_its_stiffest_axis": {"by_method_cm⁻¹": {"r²SCAN": 261, "HSE06": 263, "PBEsol": 242, "RPBE": 261}, "methods'_range_as_%_of_their_mean": 8.3}, "bonds_by_method_Å": {"mean from F#1 to Ga#2, Ga#3 and Ga#4": {"r²SCAN": 2.149, "HSE06": 2.162, "PBEsol": 2.152, "RPBE": 2.154}}, "host_crystal": {"primitive_cell_Å": ["3.1839 0.0000 0.0000", "-1.5920 2.7574 0.0000", "0.0000 0.0000 5.1846"], "supercell_matrices": {"72 sites": [[-2, 1, 1], [2, -1, 1], [3, 3, 1]]}}, "run_times": ["r²SCAN relaxation, force constants and local modes, in VASP, in the small cell (72 atoms): 1,778 s on 16 vCPUs (AMD EPYC).", "HSE06 relaxation and displacements, in VASP, in the small cell (72 atoms): 7,931 s on 32 vCPUs (AMD EPYC).", "PBEsol relaxation and displacements, in VASP, in the small cell (72 atoms): 755 s on 16 vCPUs (Intel Xeon).", "RPBE relaxation and displacements, in VASP, in the small cell (72 atoms): 799 s on 16 vCPUs (AMD EPYC).", "r²SCAN single point at another spin, in VASP, in the small cell, 2 runs (72 atoms): 203 to 207 s each on 16 vCPUs (AMD EPYC, Intel Xeon)."]}